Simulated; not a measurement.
{"property": "local vibrational modes of a defect", "host": "wurtzite ZnO", "formula": "ZnO", "defect": "Na on a site of Zn paired with an interstitial Li", "symbol": "Na_Zn–Li_i", "charge": "0", "space_group_of_the_host": "P6_3mc", "series": ["Local modes of an interstitial Li paired with another defect, in wurtzite ZnO", "Local modes of Na_Zn–Li_i in wurtzite ZnO, by charge", "Local modes of Na_Zn–Li_i(0) across hosts"], "method": "Every value is calculated by DFT, and not measured, in the plane-wave PAW program VASP 6.6.1, and is in the meta-GGA r²SCAN unless it's under another method's name. The cell has 72 sites, on the lattice of r²SCAN in our DFT code, with one mean-value k-point, a cutoff of 500 eV and the PAW files Li_sv_GW, Na_pv, O_GW_new and Zn_GW. Each run began with a rough one in PBEsol. The form and spin that it starts from were the lowest at this charge in HSE06, in a search of many sites, shapes and spins in our DFT code, on an earlier build, in which this charge is stable for some Fermi levels. That leaves out states whose carrier spreads into the host's bands. Such a search misses a lower form in about 4% of cases. r²SCAN relaxed that start, and moved the light atom (Li#1) by ±0.02 Å along three axes. The other force constants began as the perfect supercell's in r²SCAN, with guessed springs for new bonds. Those that a local mode needs were then calculated, by further moves along it, until at least 95% of it lay along calculated moves. That analysis is by our own code. To compare methods, the screened hybrid HSE06 and the GGAs PBEsol and RPBE were each set to relax the defect in that cell, and to move it there along the highest of those modes, up to three (only the highest of a degenerate set), allowing for a small change in their shape. All keep that one lattice. Each method's own would change its values. There is no dispersion term, spin–orbit coupling, temperature or zero-point expansion of the lattice.", "lab_check": "For modes of heavier atoms, r²SCAN passed a check against 45 measured lines in semiconductors, with none in an oxide. It found no mode for one. Its harmonic values of the rest were 2.0% off on average and 9% at worst, and its changes between defects in one host were 8% off, with the right sign in 269 of the 270 that were over 3%. HSE06 was about 2% off, and PBEsol and RPBE 3 to 4% too low. Over both H and heavier atoms, 45 isotope shifts were 4.6% off. Most of the measured lines were read in abstracts, reviews and tables, and no mode in a gap of the host's bands was among them.", "known_error": "In 95 defects in oxides, nitrides and other crystals with wide gaps, a cell of about twice this size changed local modes by 0.5% on average and 2.6% at most, but for one that relaxed otherwise. A 2×2×2 k-mesh changed those of about 120 defects by 0.2% on average and 3% at most. Harder PAW files at 950 eV changed 115 defects' modes by 0.5% on average and 7% at most. Moving every atom changed three defects' by at most 0.2%. A mode near a band's edge can count as local in one cell and not in another, and one can be missed if it's weakly localised, above all in a gap, or if it lies mostly on a displaced neighbour. Under 1,000 cm⁻¹ HSE06's values, which come from its forces, are now and then rough. ", "definitions": "A local mode here lies outside the perfect crystal's phonon bands (over 1% above their top, or in a gap and 2.5% clear of them), and has at least 30% of its kinetic energy on the light atoms and their neighbours. The defect's other atoms may have modes of their own, which are given apart, and only where they were calculated and lie over 2% above the bands. The point group is that of the atoms within about 3 Å of the defect, to 0.05 Å. Modes that it makes degenerate are given as one, at their mean, since the cell's shape and its k-points can split them, and can lower the point group too. Wavenumbers are harmonic unless they're called anharmonic, and are for each element's commonest isotope. Whether a mode shows in infrared absorption or Raman scattering isn't calculated. A light atom's force constants and own wavenumbers are with every other atom held, along its three principal axes, and aren't lines of a spectrum. Its quartiles are those of the wavenumbers among which its kinetic energy along that axis is shared once all atoms move. Inside the host's bands these are rough, since they rest mostly on the perfect crystal's force constants, and are no sharp lines. A small v is a vacancy.", "notes": ["In the search r²SCAN preferred a somewhat different structure, so in r²SCAN this one may be metastable."], "structure_in_r²SCAN": {"shape": "One Li lies between the sites, with 3 O at 1.86 to 1.94 Å, 1 Na at 2.42 Å and 5 Zn at 2.44 to 2.51 Å. One Na lies on a 4-fold site of Zn, with 4 O at 2.13 to 2.25 Å and 1 Li at 2.42 Å. Those two atoms are 2.42 Å apart.", "point_group": "Cs", "atoms_Å": {"Li#1": "0.000 0.000 0.000", "O#2": "-1.642 -0.710 0.504", "O#3": "1.638 -0.724 0.512", "O#4": "0.004 1.848 0.579", "Na#5": "-0.011 -1.979 1.390", "Zn#6": "1.746 1.076 1.315", "Zn#7": "-1.745 1.089 1.314", "Zn#8": "-1.724 -0.890 -1.484", "Zn#9": "1.731 -0.903 -1.473", "Zn#10": "0.005 2.047 -1.444"}, "largest_force_left_eV/Å": 0.003}, "electrons_in_r²SCAN": {"net_spin_μB": 0, "least_gap_within_one_spin_at_the_k_point_eV": 2.35, "energies_of_other_net_spins_above_it_unrelaxed_eV": {"2 μB": 2.33}}, "top_of_the_host's_phonon_bands_in_r²SCAN": "584 cm⁻¹, from the force constants of a perfect cell of 140 sites. Those lack the long-range field of the longest longitudinal optical waves, which may lie higher, or in a gap. Without that field a gap among the optical bands can also close, and a mode in it then isn't listed.", "local_modes": [{"r²SCAN_wavenumber_cm⁻¹": 666, "degeneracy": 1, "lies": "14% above the host's phonon bands", "shares_of_its_kinetic_energy": {"Li#1": 0.62, "O#2": 0.15, "O#3": 0.13}, "moves_for_a_longest_of_1": {"Li#1": "1.00 0.00 0.00", "O#2": "-0.26 -0.16 0.10", "O#3": "-0.25 0.15 -0.10"}, "changes_of_bonds_with_those_moves": {"Li#1–O#2": 1.2, "Li#1–O#3": -1.18, "Li#1–Zn#6": -0.75, "Li#1–Zn#7": 0.73, "Li#1–Zn#8": 0.74, "Li#1–Zn#9": -0.73}, "direction_of_Li#1's_move": "90° from the c axis", "isotopes_in_r²SCAN": [{"change": "⁶Li in place of ⁷Li at Li#1", "wavenumber_cm⁻¹": 701, "shift_cm⁻¹": 35.4}], "by_method_cm⁻¹": {"r²SCAN": 666, "HSE06": 666, "PBEsol": 637, "RPBE": 650}, "methods'_range_as_%_of_their_mean": 4.4}, {"r²SCAN_wavenumber_cm⁻¹": 602, "degeneracy": 1, "lies": "3% above the host's phonon bands, but so near them that the longest longitudinal optical waves, which the cell lacks, may reach it", "shares_of_its_kinetic_energy": {"O#3": 0.25, "O#2": 0.25, "Li#1": 0.16}, "moves_for_a_longest_of_1": {"Li#1": "-0.02 0.95 -0.30", "O#2": "-0.57 -0.54 0.24", "O#3": "0.57 -0.53 0.26", "O#4": "0.02 0.01 0.05", "Na#5": "0.00 -0.04 0.03", "Zn#6": "-0.04 0.03 -0.01", "Zn#7": "0.04 0.03 -0.01", "Zn#10": "0.00 -0.06 0.05"}, "changes_of_bonds_with_those_moves": {"Li#1–O#2": 1.21, "Li#1–O#3": 1.25, "Li#1–O#4": -0.8, "Li#1–Na#5": 1.0, "Li#1–Zn#6": -0.27, "Li#1–Zn#7": -0.29, "Li#1–Zn#8": 0.13, "Li#1–Zn#9": 0.17, "Li#1–Zn#10": -1.04}, "isotopes_in_r²SCAN": [{"change": "⁶Li in place of ⁷Li at Li#1", "wavenumber_cm⁻¹": 613, "shift_cm⁻¹": 10.9}], "by_method_cm⁻¹": {"r²SCAN": 602, "HSE06": 611, "PBEsol": 581, "RPBE": 598}, "methods'_range_as_%_of_their_mean": 5.1}], "light_atoms_in_r²SCAN": [{"atom": "Li#1", "neighbours_Å": {"O#2": 1.859, "O#3": 1.863, "O#4": 1.937, "Na#5": 2.418, "Zn#6": 2.437, "Zn#7": 2.441, "Zn#8": 2.443, "Zn#9": 2.446, "Zn#10": 2.505}, "principal_axes": [{"axis": "-1.00 0.00 -0.01", "force_constant_eV/Å²": 9.14, "own_wavenumber_cm⁻¹": 595, "quartiles_cm⁻¹": [500, 670, 670]}, {"axis": "0.00 -1.00 -0.03", "force_constant_eV/Å²": 5.96, "own_wavenumber_cm⁻¹": 481, "quartiles_cm⁻¹": [400, 500, 540]}, {"axis": "-0.01 -0.03 1.00", "force_constant_eV/Å²": 3.72, "own_wavenumber_cm⁻¹": 380, "quartiles_cm⁻¹": [370, 380, 400]}]}], "bonds_by_method_Å": {"mean from Li#1 to O#2 and O#3": {"r²SCAN": 1.861, "HSE06": 1.856, "PBEsol": 1.87, "RPBE": 1.877}}, "host_crystal": {"primitive_cell_Å": ["3.2354 0.0000 0.0000", "-1.6177 2.8020 0.0000", "0.0000 0.0000 5.2115"], "supercell_matrices": {"72 sites": [[-1, -3, -1], [1, 3, -1], [3, 0, -1]]}}, "run_times": ["r²SCAN relaxation, force constants and local modes, in VASP, in the small cell (73 atoms): 9,554 s on 16 vCPUs (AMD EPYC).", "HSE06 relaxation and displacements, in VASP, in the small cell (73 atoms): 3,185 s on 32 vCPUs (AMD EPYC).", "PBEsol relaxation and displacements, in VASP, in the small cell (73 atoms): 1,076 s on 16 vCPUs (AMD EPYC).", "RPBE relaxation and displacements, in VASP, in the small cell (73 atoms): 1,161 s on 16 vCPUs (AMD EPYC).", "r²SCAN single point at another spin, in VASP, in the small cell (73 atoms): 309 s on 16 vCPUs (AMD EPYC)."]}